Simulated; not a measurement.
{"title": "Nb dissolved in TiN", "series": ["Guests in TiN, between the sites", "Guests in TiN, on the Ti site", "Nb in conducting nitrides, between the sites", "Nb in conducting nitrides, on a metal's site"], "method": "Plane-wave PAW DFT in our DFT code, in a neutral periodic cell of the ideal crystal, of fixed size, at 0 K, with no zero-point energy or spin–orbit coupling. The learned potential PET-OMat-S 1.0 proposed starting structures, and gives none of the values. r²SCAN relaxed them with quicker settings: a 2×2×2 k-mesh, a smearing of 0.2 eV, coarser grids, larger cores for a host's late metals, and plane waves that fade out around 390 eV. r²SCAN's energies are single points at those structures, on a 6×6×6 mesh (interpolated from a coarser one) with that cutoff at 510 eV and a search for lower electronic and magnetic states, and are extrapolated from a smearing of 0.1 eV to none. PBEsol, RPBE and optB86b-vdW gave single points on the coarse mesh, with spin only where r²SCAN has moments and with those structures stretched to each one's own lattice, and take r²SCAN's correction for the mesh.", "definitions": "A solution energy is that of putting one guest atom in the crystal, and is positive where that costs energy. The guest comes from body-centred cubic Nb. A removed host atom goes to a reservoir at either of two limits. Each is where the host meets that pure element (hexagonal close-packed Ti; N₂ gas) or, if that comes first, where the other element's vacancies cost nothing. Each method has its own limits, which are named as in r²SCAN. These are outer bounds, which ignore antisites, the host's other compounds and any that the guest would form. A relaxation volume is by how much the defect would swell a free crystal, from the cell's pressure. The strain energy is roughly what that swelling would take off the solution energy, and hasn't been taken off. A route's highest saddle includes the making of any vacancy, and so is its activation energy in equilibrium, along its easiest direction. Routes and sites that aren't listed aren't compared, and may be lower.", "known_errors": "These solution energies haven't been checked against measurements. Interstitials' barriers in compounds haven't been checked against measurements. In tests, a final mesh 1.6 times as dense moved 9 solution energies by 0.03 eV on average (0.9% of their size, and 0.06 eV at most). Cells of twice the size moved 15 solution energies by 0.05 eV on average (1.4% of their size, and 0.19 eV at most). VASP in our DFT code's place moved 9 solution energies by 0.01 eV on average (0.3% of their size, and 0.03 eV at most).", "doubts": ["Some of these results are doubtful; see the notes after them."], "host": {"name": "TiN", "structure": "rock salt", "space_group": "Fm-3m (225)", "r²SCAN lattice constants, Å": [4.232, 4.232, 4.232], "r²SCAN bulk modulus, GPa": 296, "supercell": "128 sites, at least 11.97 Å from their images", "formation energy, eV per atom": {"r²SCAN": -1.95, "PBEsol": -1.93, "RPBE": -1.52, "optB86b-vdW": -1.94}, "r²SCAN mean Bader charges, e": {"Ti": 1.83, "N": -1.83}, "r²SCAN chemical potentials, in eV from the pure elements'": {"Ti-rich (where N vacancies cost nothing)": {"Ti": -0.89, "N": -3.01}, "N-rich (where Ti vacancies cost nothing)": {"Ti": -3.11, "N": -0.8}}}, "sites": {"on the Ti site": {"solution energy, eV": {"against pure Ti": {"r²SCAN": 1.69, "PBEsol": 1.52, "RPBE": 1.46, "optB86b-vdW": 1.55}, "Ti-rich (where N vacancies cost nothing)": {"r²SCAN": 0.8, "PBEsol": 0.43, "RPBE": 0.47, "optB86b-vdW": 0.61}, "N-rich (where Ti vacancies cost nothing)": {"r²SCAN": -1.42, "PBEsol": -2.11, "RPBE": -1.29, "optB86b-vdW": -1.91}}, "agreement": "r²SCAN, PBEsol, RPBE and optB86b-vdW put its value against pure Ti from 1.46 to 1.69 eV, a spread of 14% of r²SCAN's value.", "in r²SCAN": {"guest's nearest atoms' distances, Å": {"N": [2.16, 2.16, 2.16, 2.16, 2.16, 2.16]}, "guest's Bader charge, e": 1.91, "guest's Bader volume, Å³": 10.6, "guest's moment, μB": 0.0, "relaxation volume, Å³": 2.8, "those distances in the perfect crystal, Å": {"N": [2.12, 2.12, 2.12, 2.12, 2.12, 2.12]}, "guest's distance from the site, Å": 0.0, "largest move of a host atom, Å": 0.05, "strain energy of the fixed cell, eV": 0.01, "atoms around the guest (x y z from it, Å)": "N 0.00 -2.16 0.00; N -2.16 0.00 0.00; N 0.00 0.00 -2.16; N 0.00 2.16 0.00; N 0.00 0.00 2.16; N 2.16 0.00 0.00; Ti 2.12 2.12 0.00; Ti -2.12 -2.12 0.00; Ti -2.12 0.00 -2.12; Ti 0.00 -2.12 -2.12; Ti 0.00 2.12 2.12; Ti 2.12 0.00 2.12; Ti -2.12 2.12 0.00; Ti 0.00 2.12 -2.12; Ti 2.12 -2.12 0.00; Ti 2.12 0.00 -2.12; Ti -2.12 0.00 2.12; Ti 0.00 -2.12 2.12"}}, "added, as an interstitial": {"solution energy, eV": {"r²SCAN": 10.4, "PBEsol": 10.03, "RPBE": 9.66, "optB86b-vdW": 9.88}, "agreement": "r²SCAN, PBEsol, RPBE and optB86b-vdW put it from 9.66 to 10.40 eV, a spread of 7% of r²SCAN's value.", "in r²SCAN": {"form": "The guest is on a site of Ti, 0.1 Å from its centre. Empty or shared site: Ti (2.9 Å from the guest). An atom of Ti (3.0 Å from the guest) lies off the sites, 1.91 Å from an atom of N. An atom of Ti (3.0 Å from the guest) lies off the sites, 1.91 Å from an atom of N.", "guest's nearest atoms' distances, Å": {"N": [2.17, 2.18, 2.18, 2.18, 2.21, 2.21]}, "guest's Bader charge, e": 1.79, "guest's Bader volume, Å³": 11.1, "guest's moment, μB": 0.0, "relaxation volume, Å³": 23.8, "atoms around the guest (x y z from it, Å)": "N -2.17 -0.06 -0.08; N 2.17 -0.08 -0.07; N 0.05 -0.32 2.16; N -0.04 2.16 -0.32; N 0.00 -2.21 -0.07; N 0.00 -0.07 -2.21; Ti -2.08 -0.04 2.04; Ti 2.09 2.04 -0.04; Ti -0.58 2.58 1.46; Ti -2.12 -2.18 -0.07; Ti 0.59 1.47 2.60; Ti -0.01 -2.25 2.05; Ti 2.12 -0.07 -2.18; Ti 0.02 2.05 -2.25; Ti -2.11 -0.08 -2.20; Ti 2.28 -0.23 2.02; Ti -2.27 2.02 -0.22; Ti 2.12 -2.20 -0.08; Ti 0.00 -2.20 -2.20", "strain energy of the fixed cell, eV": 0.43}}}, "compared": {"Ti-rich (where N vacancies cost nothing)": {"lowest of these sites": {"r²SCAN": "Ti site", "PBEsol": "Ti site", "RPBE": "Ti site", "optB86b-vdW": "Ti site"}, "each route's highest saddle over the guest on its lowest site, eV": {"as an interstitial": {"r²SCAN": 11.56, "PBEsol": 11.74, "RPBE": 10.97, "optB86b-vdW": 11.31}}}, "N-rich (where Ti vacancies cost nothing)": {"lowest of these sites": {"r²SCAN": "Ti site", "PBEsol": "Ti site", "RPBE": "Ti site", "optB86b-vdW": "Ti site"}, "each route's highest saddle over the guest on its lowest site, eV": {"as an interstitial": {"r²SCAN": 13.78, "PBEsol": 14.28, "RPBE": 12.73, "optB86b-vdW": 13.83}}}}, "notes_on_the_results": {"doubts": ["The route as an interstitial has doubts, which its own record lists."]}, "run_times": ["r²SCAN relaxation of the perfect supercell, in our DFT code (128 atoms): 56 s on 16 vCPUs (AMD EPYC).", "r²SCAN single points at the full cutoff, on the fine mesh with a search for lower electronic states, and on the coarse mesh, in our DFT code (128 atoms): 344 s on 32 vCPUs (AMD EPYC).", "single points in PBEsol, RPBE, optB86b-vdW, in our DFT code (128 atoms): 128 s on 8 vCPUs (AMD EPYC).", "relaxations of a reference crystal or molecule in each functional, in our DFT code, 8 runs (1 to 2 atoms): 6 to 13 s each on 8 vCPUs (AMD EPYC).", "a search for single sites' forms with the learned potential PET-OMat-S 1.0, which only proposes structures (128 atoms): 90 s on 4 vCPUs (AMD EPYC).", "r²SCAN relaxations of one site, in our DFT code (128 atoms): 238 s on 8 vCPUs (AMD EPYC 9755).", "r²SCAN single points at the full cutoff, on the fine mesh with a search for lower electronic states, and on the coarse mesh, in our DFT code, 5 runs (128 to 129 atoms): 27 to 40 s each on one H100.", "single points in PBEsol, RPBE, optB86b-vdW, in our DFT code, 2 runs (128 to 129 atoms): 11 to 40 s each on one H100.", "a search for forms and paths with the learned potential PET-OMat-S 1.0, which only proposes structures (129 atoms): 3,797 s on 8 vCPUs (AMD EPYC).", "a stretch of the search for the lowest path, which is many r²SCAN relaxations and elastic bands, in our DFT code (129 atoms): 1,164 s on one H100."]}